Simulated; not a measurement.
{"title": "Ordered monolayers of R–PO(OH)₂ (R = octadecyl) on bare Cu(110)", "method": "Plane-wave PAW DFT in VASP 6.6.1, at 0 K with no vibrations. rev-vdW-DF2 relaxed the structures, and r²SCAN+rVV10, optB88-vdW and BEEF-vdW are single points on those. The three vdW-DFs use VASP's recommended PAW datasets at 500 eV, and r²SCAN+rVV10 harder ones at 600 eV. The single points have real-space projectors, a dipole correction and on a metal a finer mesh of k-points than the relaxations. Smearing is Gaussian, of 0.15 eV on a metal and otherwise 0.03, and energies are extrapolated to none. At each density, rigid molecules with extended chains were packed from random starts, the learned potential PET-MAD-S with D3 relaxed and varied the best of those, and DFT relaxed the lowest few. The free molecule is the lowest of up to four conformers, with its chain extended. A second search on the potential began from the lowest arrangements of the heads and their protons that it had found with ethyl tails.", "known_errors": "This kind of calculation missed our marks against measured monolayers, each of which was compared at its measured density, or else at the one with the lowest energy per molecule. For 33 layers the change of work function was off by 0.5 to 0.6 eV (69 to 87%, by the functional), mostly too negative, which is about as poor as guessing one value. Only 8 of those were measured from a clean face, and there rev-vdW-DF2 was off by 0.4 eV (56%). The tilts of 22 were off by 23° (109%), mostly too large. The thicknesses of 13 were off by 18%, and the densities of 18 by 19%, both mostly too small. The energies are unchecked. A second, harder search of 55 random layers found a packing over 0.1 eV lower for 3 of them, by up to 0.3 eV (16%). It moved their changes of work function, which depend strongly on the packing, by about 0.14 eV (12%) on average, and by up to 1.6 eV. Finer k-points moved 16 layers' energies by at most 0.02 eV (0.3% on average). The layer is a perfect crystal with at most three molecules in its cell, on a flat face. So small a cell can space the heads unevenly, which overstates a layer's crowding. A real layer has disordered chains, domains and pinholes, and may rebuild the face, as thiolates do on Cu, Ag and Au by binding adatoms. The search started from the stated form of the head, with acidic protons free to move, so another form may be lower. No barrier to forming the layer, or to its falling apart, was calculated. The energies leave out the entropy that a gas loses on binding, and any solvent, so they don't by themselves say which density forms. ", "face": {"name": "bare Cu(110)", "made": "The slab was cut from the bulk crystal, with 6 atomic layers. The lowest 2 are held at the bulk's places. It keeps the lattice constants of r²SCAN+rVV10, and was relaxed again in each layer's own cell.", "known_error": "This slab is thin: in single points with six more planes, two layers bound about 0.05 eV (2 to 5%) more weakly, and their changes of work function were up to 0.1 eV more negative, which is a third of the smaller."}, "molecule": {"formula": "C₁₈H₃₉O₃P", "smiles": "OP(=O)(O)CCCCCCCCCCCCCCCCCC", "R": "octadecyl"}, "equation": "R–PO(OH)₂ → RPO₃H* + ½ H₂", "notation": "* marks what is on the face, and a negative energy is downhill from the clean face and the gas. A tilt is from the face's normal, and the thickness runs from the clean face's highest atom to each molecule's highest, both other than H, and is averaged over the cell's molecules. The change of work function is that of the vacuum level over the face, against that under the slab.", "layers": [{"molecules_per_nm²": 4.46, "area_per_molecule_Å²": 22.4, "molecules_in_the_cell": 2, "k_points": "4×10", "energy_of_the_equation_per_molecule_eV": {"rev-vdW-DF2": -3.43, "r²SCAN+rVV10": -3.87, "optB88-vdW": -4.21, "BEEF-vdW": -2.44}, "energy_per_area_in_rev-vdW-DF2_eV_per_nm²": -15.3, "change_of_work_function_eV": {"rev-vdW-DF2": -0.48, "r²SCAN+rVV10": -0.44, "optB88-vdW": -0.46, "BEEF-vdW": -0.31}, "work_function_of_the_clean_slab_eV": {"rev-vdW-DF2": 4.72, "r²SCAN+rVV10": 4.55, "optB88-vdW": 4.75, "BEEF-vdW": 4.65}, "tilt_of_each_tail_degrees": [42, 42], "thickness_Å": 20.1, "gauche_bonds_within_the_cell's_tails": 0, "each_molecule's_bonds_to_the_face_Å": ["O–Cu 2.02, O–Cu 2.08, O–Cu 2.09", "O–Cu 1.94, O–Cu 1.98"], "packings_relaxed_with_the_potential": 236, "DFT's_other_packings_above_it_eV_per_molecule": [0.0, 0.0]}, {"molecules_per_nm²": 3.72, "area_per_molecule_Å²": 26.9, "molecules_in_the_cell": 1, "k_points": "7×9", "energy_of_the_equation_per_molecule_eV": {"rev-vdW-DF2": -3.3, "r²SCAN+rVV10": -3.71, "optB88-vdW": -4.04, "BEEF-vdW": -2.5}, "energy_per_area_in_rev-vdW-DF2_eV_per_nm²": -12.3, "change_of_work_function_eV": {"rev-vdW-DF2": -0.68, "r²SCAN+rVV10": -0.65, "optB88-vdW": -0.66, "BEEF-vdW": -0.53}, "work_function_of_the_clean_slab_eV": {"rev-vdW-DF2": 4.73, "r²SCAN+rVV10": 4.55, "optB88-vdW": 4.76, "BEEF-vdW": 4.65}, "tilt_of_each_tail_degrees": [49], "thickness_Å": 17.9, "gauche_bonds_within_the_cell's_tails": 0, "each_molecule's_bonds_to_the_face_Å": ["O–Cu 2.04, O–Cu 2.05, O–Cu 2.10"], "packings_relaxed_with_the_potential": 240, "DFT's_other_packings_above_it_eV_per_molecule": [0.01, 0.06]}, {"molecules_per_nm²": 3.19, "area_per_molecule_Å²": 31.4, "molecules_in_the_cell": 2, "k_points": "5×6", "energy_of_the_equation_per_molecule_eV": {"rev-vdW-DF2": -3.16, "r²SCAN+rVV10": -3.5, "optB88-vdW": -3.86, "BEEF-vdW": -2.52}, "energy_per_area_in_rev-vdW-DF2_eV_per_nm²": -10.1, "change_of_work_function_eV": {"rev-vdW-DF2": -1.06, "r²SCAN+rVV10": -1.04, "optB88-vdW": -1.04, "BEEF-vdW": -0.91}, "work_function_of_the_clean_slab_eV": {"rev-vdW-DF2": 4.73, "r²SCAN+rVV10": 4.55, "optB88-vdW": 4.75, "BEEF-vdW": 4.65}, "tilt_of_each_tail_degrees": [55, 55], "thickness_Å": 16.2, "gauche_bonds_within_the_cell's_tails": 0, "each_molecule's_bonds_to_the_face_Å": ["O–Cu 1.99, O–Cu 2.03", "O–Cu 2.00, O–Cu 2.04, O–Cu 2.21, O–Cu 2.23"], "packings_relaxed_with_the_potential": 236, "DFT's_other_packings_above_it_eV_per_molecule": [0.0, 0.08, 0.08, 0.1]}], "between_the_densities": {"molecules_per_nm²_with_the_lowest_energy_per_molecule": {"rev-vdW-DF2": 4.46, "r²SCAN+rVV10": 4.46, "optB88-vdW": 4.46, "BEEF-vdW": 3.19}, "one_density_is_within_0.05_eV_of_the_lowest_in_every_method": false, "energy_of_each_added_molecule_eV": {"from 3.19 to 3.72 per nm²": {"rev-vdW-DF2": -4.2, "r²SCAN+rVV10": -5.0, "optB88-vdW": -5.1, "BEEF-vdW": -2.4}, "from 3.72 to 4.46 per nm²": {"rev-vdW-DF2": -4.1, "r²SCAN+rVV10": -4.7, "optB88-vdW": -5.1, "BEEF-vdW": -2.1}}, "note": "An added molecule's energy is a small difference between two layers, which magnifies their errors several times."}, "structure_of_one_layer": {"molecules_per_nm²": 4.46, "cell_Å": [[-7.552, 7.121, 0.0], [-2.518, -3.56, 0.0], [0.0, 0.0, 54.0]], "atoms_Å": ["Cu -6.29 5.34 1.00 held", "Cu -7.55 3.56 2.26 held", "Cu -6.29 5.33 3.54", "Cu -7.55 3.55 4.84", "Cu -6.29 5.33 6.11", "Cu -2.49 -0.02 7.36", "Cu -3.78 1.78 1.00 held", "Cu -5.04 0.00 2.26 held", "Cu -3.78 1.78 3.54", "Cu -5.04 0.01 4.86", "Cu -3.75 1.79 6.12", "Cu -7.57 3.59 7.37", "Cu -6.29 1.78 1.00 held", "Cu -5.04 3.56 2.26 held", "Cu -6.29 1.77 3.55", "Cu -5.03 3.54 4.85", "Cu -6.32 1.78 6.13", "Cu 0.01 -0.00 7.30", "Cu -3.78 -1.78 1.00 held", "Cu -2.52 0.00 2.26 held", "Cu -3.78 -1.77 3.54", "Cu -2.53 0.01 4.84", "Cu -3.78 -1.77 6.11", "Cu -5.07 3.54 7.37", "Cu -1.26 -1.78 1.00 held", "Cu 0.00 0.00 2.26 held", "Cu -1.26 -1.78 3.52", "Cu -0.00 0.00 4.81", "Cu -1.25 -1.76 6.04", "Cu -5.03 0.01 7.36", "O -1.71 -0.54 9.15", "P -1.68 -1.92 9.85", "O -1.30 -3.11 8.94", "O -3.10 -2.21 10.49", "C -0.51 -1.78 11.21", "C -0.41 -2.98 12.14", "C 0.74 -2.80 13.14", "C 0.94 -3.99 14.07", "C 2.12 -3.80 15.02", "C 2.35 -4.99 15.96", "C 3.53 -4.78 16.91", "C 3.77 -5.96 17.86", "C 4.95 -5.75 18.80", "C 5.19 -6.93 19.75", "C 6.38 -6.72 20.68", "C 6.62 -7.89 21.63", "C 7.82 -7.69 22.56", "C 8.06 -8.86 23.51", "C 9.26 -8.65 24.44", "C 9.50 -9.82 25.41", "C 10.68 -9.59 26.34", "C 10.92 -10.75 27.32", "H -3.63 -2.91 9.97", "H 0.47 -1.58 10.72", "H -0.76 -0.86 11.77", "H -1.36 -3.12 12.68", "H -0.23 -3.90 11.55", "H 1.67 -2.61 12.57", "H 0.57 -1.89 13.74", "H 0.01 -4.17 14.66", "H 1.09 -4.91 13.46", "H 3.04 -3.62 14.43", "H 1.96 -2.89 15.62", "H 1.43 -5.18 16.55", "H 2.51 -5.90 15.36", "H 3.37 -3.86 17.50", "H 4.45 -4.60 16.32", "H 3.93 -6.88 17.26", "H 2.85 -6.14 18.45", "H 4.79 -4.83 19.39", "H 5.87 -5.57 18.20", "H 4.28 -7.10 20.35", "H 5.34 -7.85 19.16", "H 7.29 -6.54 20.08", "H 6.23 -5.80 21.27", "H 6.77 -8.82 21.04", "H 5.71 -8.07 22.24", "H 7.67 -6.77 23.15", "H 8.73 -7.51 21.96", "H 7.15 -9.04 24.12", "H 8.21 -9.79 22.92", "H 10.17 -8.49 23.84", "H 9.11 -7.72 25.02", "H 9.65 -10.75 24.83", "H 8.58 -9.99 26.01", "H 11.59 -9.43 25.74", "H 10.52 -8.66 26.91", "H 10.05 -10.90 27.98", "H 11.09 -11.70 26.78", "H 11.80 -10.56 27.95", "O -5.18 3.14 9.31", "P -5.14 1.77 10.03", "O -4.68 0.59 9.18", "O -6.58 1.49 10.63", "C -4.02 1.96 11.43", "C -3.86 0.72 12.33", "C -2.73 0.92 13.34", "C -2.52 -0.29 14.27", "C -1.35 -0.11 15.23", "C -1.13 -1.29 16.17", "C 0.05 -1.11 17.12", "C 0.27 -2.29 18.07", "C 1.46 -2.10 19.01", "C 1.69 -3.27 19.96", "C 2.88 -3.08 20.90", "C 3.11 -4.25 21.85", "C 4.30 -4.05 22.78", "C 4.54 -5.23 23.73", "C 5.73 -5.03 24.67", "C 5.96 -6.19 25.62", "C 7.15 -5.98 26.56", "C 7.39 -7.13 27.53", "H -7.08 0.76 10.11", "H -3.05 2.24 10.98", "H -4.36 2.83 12.02", "H -4.81 0.51 12.85", "H -3.64 -0.16 11.70", "H -1.79 1.13 12.80", "H -2.94 1.82 13.96", "H -3.45 -0.48 14.84", "H -2.36 -1.19 13.66", "H -0.43 0.08 14.65", "H -1.51 0.81 15.84", "H -2.05 -1.47 16.76", "H -0.98 -2.21 15.57", "H -0.10 -0.19 17.71", "H 0.97 -0.94 16.53", "H 0.42 -3.21 17.47", "H -0.64 -2.46 18.66", "H 1.32 -1.17 19.60", "H 2.38 -1.93 18.41", "H 0.77 -3.44 20.56", "H 1.84 -4.20 19.37", "H 3.80 -2.91 20.29", "H 2.74 -2.15 21.48", "H 3.26 -5.18 21.26", "H 2.20 -4.42 22.45", "H 4.16 -3.13 23.37", "H 5.22 -3.88 22.18", "H 3.62 -5.40 24.33", "H 4.68 -6.15 23.14", "H 6.64 -4.86 24.06", "H 5.58 -4.10 25.25", "H 6.12 -7.12 25.04", "H 5.05 -6.37 26.22", "H 8.06 -5.80 25.96", "H 6.99 -5.04 27.14", "H 6.51 -7.29 28.19", "H 7.56 -8.08 26.99", "H 8.26 -6.95 28.18"]}, "run_times": ["rev-vdW-DF2 relaxation of a molecule in VASP, with the learned potential PET-MAD-S choosing the steps, 3 runs (61 atoms): 573 to 789 s each on 32 vCPUs (AMD EPYC).", "single points of a molecule in VASP, in rev-vdW-DF2, optB88-vdW, BEEF-vdW (61 atoms): 480 s on 32 vCPUs (AMD EPYC).", "single points of a molecule in VASP, in r²SCAN+rVV10 (61 atoms): 666 s on 32 vCPUs (Intel Xeon).", "rev-vdW-DF2 relaxation of a molecule in VASP, with the learned potential PET-MAD-S choosing the steps (2 atoms): 160 s on 8 vCPUs (AMD EPYC).", "single points of a molecule in VASP, in rev-vdW-DF2, optB88-vdW, BEEF-vdW (2 atoms): 206 s on 8 vCPUs (AMD EPYC).", "single points of a molecule in VASP, in r²SCAN+rVV10 (2 atoms): 183 s on 8 vCPUs (AMD EPYC).", "search over packings with the learned potential PET-MAD-S and D3, 12 runs (54 to 162 atoms): 261 to 1,695 s each on 32 vCPUs (AMD EPYC, Intel Xeon).", "rev-vdW-DF2 relaxation in VASP, with the learned potential PET-MAD-S choosing the steps, 12 runs (78 to 162 atoms): 1,480 to 29,157 s each on 32 vCPUs (AMD EPYC, Intel Xeon).", "rev-vdW-DF2 relaxation in VASP, with the learned potential PET-MAD-S choosing the steps, 7 runs (18 to 42 atoms): 705 to 3,111 s each on 16 vCPUs (AMD EPYC, Intel Xeon).", "single points in VASP, in rev-vdW-DF2, optB88-vdW, BEEF-vdW, 4 runs (78 to 162 atoms): 1,919 to 13,076 s each on 32 vCPUs (AMD EPYC, Intel Xeon).", "single points in VASP, in r²SCAN+rVV10, 6 runs (18 to 162 atoms): 1,073 to 11,209 s each on 32 vCPUs (AMD EPYC, Intel Xeon).", "single points in VASP, in rev-vdW-DF2, with spin, 3 runs (78 to 162 atoms): 781 to 5,162 s each on 32 vCPUs (AMD EPYC).", "single points in VASP, in rev-vdW-DF2, optB88-vdW, BEEF-vdW, 4 runs (18 to 42 atoms): 1,913 to 6,251 s each on 16 vCPUs (AMD EPYC, Intel Xeon).", "search over packings with the learned potential PET-MAD-S and D3, 6 runs (30 to 78 atoms): 158 to 553 s each on 16 vCPUs (AMD EPYC, Intel Xeon)."]}